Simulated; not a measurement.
{"formula": "TiPd4Pt3", "space_group": "Immm", "property": "Bader charges", "method": {"name": "r²SCAN, with Bader's analysis of the density", "program": "our DFT code", "known_error": "In our tests on over 100 crystals, our DFT code's and VASP's mean charges of an element differed by 0.01 e in the median, and by about 0.3 e at most, in perchlorates, where our DFT code's match a calculation with all the electrons."}, "notes": ["Sites are numbered by element in the order of the structure's list, and are given only where an element's atoms differ by 0.05 e or more.", "A Bader charge is not an oxidation state: in a salt it's usually smaller, and in an alloy it also counts how the atoms share the space.", "Our own script averages the atoms' charges, and gives any maximum of the density on a bond between two like atoms of a non-metal or metalloid to those atoms.", "Electrons between the atoms, as in an electride, count as an atom's unless the density has a maximum there.", "The values leave out spin–orbit coupling."], "structure": {"cell": {"a": 3.902, "b": 3.943, "c": 15.586}, "sites": [["Ti", "2a", 0, 0, 0], ["Pd", "4i", 0, 0, 0.2525], ["Pd", "4j", 0.5, 0, 0.122], ["Pt", "2c", 0.5, 0.5, 0], ["Pt", "4j", 0.5, 0, 0.3798]], "relaxed_in": "r²SCAN", "starting_structure": "a guess, made by putting other elements into another crystal's structure, and relaxing or resizing it with learned potentials"}, "values": {"mean_charges_e": {"Ti": 1.68, "Pd": -0.06, "Pt": -0.48}, "charges_of_unlike_sites_e": {"Pd1": 0.0, "Pd2": -0.12, "Pt1": -0.53, "Pt2": -0.46}, "mean_basin_volumes_Å3": {"Ti": 8.8, "Pd": 14.9, "Pt": 17.2}}, "ground_state": {"method": "r²SCAN", "program": "our DFT code", "energy_above_hull_meV_per_atom": 0, "magnetic_order": "none"}, "run_times": {"this_property": ["Our DFT code, r²SCAN single point with Bader charges (8 atoms, 800 k-points): 39 s on 4 vCPUs (AMD EPYC)."]}}